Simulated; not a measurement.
{"what": "One Ar atom of 25 eV hits a monolayer of WSe₂, along the normal, as an ion from a plasma would", "aimed_at": "a point 0.1 Å from the middle of the widest gap between the top atoms", "series": "Other records change one of the energy, the projectile, the angle, the aim and the surface.", "method": "Born–Oppenheimer dynamics on r²SCAN forces from plane-wave PAW DFT in VASP, at a cutoff of 400 eV, with the PAW files Se_GW, W_sv_GW and Ar_GW, the Γ point, Gaussian smearing of 0.08 eV and no dipole correction. Our script moved the atoms by velocity Verlet, with a varying time step. The slab was relaxed in r²SCAN, to forces of 0.03 eV/Å, and starts at rest, with no thermal or zero-point motion. The Ar arrives as a neutral atom with 25 eV far from the surface, and stands for an ion that has been neutralised on its way in. Atoms over 6.8 Å to the side of the first contact have a weak friction, which takes up what would have spread sideways, unless the projectile has touched them or they're off their sites. Spin-polarised states are tried as atoms come loose. They're also tried every 70 steps while a bond is broken. If a trial's state is lower, and the atom or group that gains the moment is loose, that gets the difference back as motion, having been pulled back by too high a state. Otherwise the difference is lost. Whatever comes clear of the slab is taken out of the cell, and its energy is corrected for the rest of its way by calculating it and the slab apart. The run ends 60 fs after the last atom had 1 eV or was on its way out, or at a limit of time or steps. It goes on for up to 510 fs after the hardest collision while a halogen, or a projectile heavier than He, is driven in and most of the energy is potential, since it may then rebound. If a bond has changed, or the slab has gained or lost an atom, it's then relaxed with its back held, which is a sudden quench.", "surface": "The sheet has the bulk crystal's lattice, and hangs free. For this impact it was repeated sideways, to 1.94 times the area. The cell is W₃₁Se₆₂, over 292 Å², and 3.3 Å thick.", "known_errors": "This is one trajectory, and no yield or mean. The first collision changes smoothly with the aim and the energy, but what leaves and what damage stays can change wholly with a shift of a few tenths of an Å, as a real surface's vibrations would bring. The surface is undamaged, where one under a plasma is soon disordered. The electrons stay in their ground state, so an ion's neutralisation energy and any heating of the electrons are left out. Along the part of its path that lies no more than 1 Å outside the slab, Lindhard and Scharff's formula puts the projectile's loss to them at 0.9 eV (4% of its energy), which is only a rough guide for so slow an atom, and ignores the slab's gap, which should lessen it. The usual cells' sizes and frictions were tested with the learned potential NEP89 and a ZBL repulsion, on 780 impacts of Ar at 25 to 75 eV on 13 surfaces, against cells of about 800 to 1,500 atoms, which for the amorphous ones were wider but no deeper. The projectile's fate was the same in 97%, and the energy that it kept differed by a mean 0.4% of the impact's. Where either cell lost an atom off its top, both lost as many in about 70%. The counts of broken bonds differed by 28% of their mean. The sheet has no substrate, which would stiffen it, and could catch or send back what passes through. This sort of impact hasn't been checked against measurements.", "depths": "Depths count down from the host's top, which is the highest atom of its own elements in the slab at rest, outside any loose molecule, and are negative above that. Bonds are judged by distance.", "first_atoms_near_the_line_of_flight_in_r²SCAN": [{"atom": "Se", "depth_Å": 0.0, "off_the_line_by_Å": 1.81, "bonded_to": "3 W", "its_shortest_bond_Å": 2.53, "Bader_charge_e": -0.57}, {"atom": "Se", "depth_Å": 0.0, "off_the_line_by_Å": 1.94, "bonded_to": "3 W", "its_shortest_bond_Å": 2.53, "Bader_charge_e": -0.57}, {"atom": "Se", "depth_Å": 0.0, "off_the_line_by_Å": 1.97, "bonded_to": "3 W", "its_shortest_bond_Å": 2.53, "Bader_charge_e": -0.57}, {"atom": "W", "depth_Å": 1.67, "off_the_line_by_Å": 1.84, "bonded_to": "6 Se", "its_shortest_bond_Å": 2.53, "Bader_charge_e": 1.14}], "outcome_in_r²SCAN": "The Ar is reflected, and keeps 4.86 eV (19.4% of its energy). Nothing else leaves within 318 fs. No bond is left broken or new.", "the_trajectory_in_r²SCAN": {"fs": 318, "steps": 90, "the_projectile's_greatest_depth_Å": 0.48, "its_closest_approaches_Å": {"Se": 2.0, "W": 2.3}, "what_came_clear": [{"what": "Ar", "through": "the top", "clear_after_fs": 187, "kinetic_energy_far_away_eV": 4.86, "degrees_from_the_normal": 1, "turned_by_degrees": 179, "cost_of_the_rest_of_its_way_when_taken_out_eV": 0.03}], "greatest_kinetic_energy_of_one_of_the_slab's_atoms_eV": {"Se": {"in_the_trajectory": 2.3, "from_a_head-on_collision_of_two_free_atoms": 22.31}, "W": {"in_the_trajectory": 1.79, "from_a_head-on_collision_of_two_free_atoms": 14.66}}, "where_the_energy_is_at_the_end_eV": {"the_motion_of_all_that_left": 4.86, "the_motion_of_all_that_stayed": 5.22, "potential_energy": 13.25, "taken_up_by_friction": 1.77, "lost_by_the_total's_error": -0.09}, "some_steps": {"columns": ["fs", "the projectile's depth, Å", "its kinetic energy, eV", "its nearest atom, Å", "the slab's kinetic energy, eV", "the potential energy, eV"], "rows": [[1.2, -3.42, 25.02, "Se 3.87", 0.0, -0.02], [7.1, -2.77, 24.9, "Se 3.31", 0.0, 0.11], [13.1, -2.12, 24.08, "Se 2.79", 0.0, 0.92], [19.2, -1.48, 20.97, "Se 2.35", 0.06, 3.98], [26.1, -0.84, 13.75, "Se 2.05", 0.66, 10.62], [27.7, -0.71, 11.93, "Se 2.02", 0.99, 12.12], [38.2, -0.1, 4.01, "Se 2.09", 4.91, 16.09], [81.4, 0.38, 0.35, "W 2.48", 8.84, 15.79], [114.5, -0.3, 1.45, "Se 2.61", 3.79, 19.75], [135.7, -0.96, 2.92, "Se 2.66", 3.37, 18.63], [165.3, -2.28, 4.82, "Se 3.36", 8.29, 11.6], [178.7, -2.93, 4.89, "Se 3.92", 10.0, 9.74], [223.0, null, null, null, 9.74, 9.91], [306.2, null, null, null, 7.18, 11.4]]}}, "the_hardest_collision": {"about": "The step with the greatest force on the projectile, before anything had left. Its potential energy counts from the slab at rest and the projectile far away, and is a single point in each method on r²SCAN's structures.", "fs": 27.7, "depth_Å": -0.71, "nearest_atom": "Se", "distance_Å": 2.02, "r²SCAN_force_eV_per_Å": 15.0, "the_projectile's_kinetic_energy_eV": 11.93, "potential_energy_eV": {"r²SCAN": 12.12, "r²SCAN+rVV10": 11.93, "PBEsol": 11.08, "RPBE": 12.53}, "the_methods'_spread": "1.45 eV, which is 6% of the impact's energy"}, "starting_structure": {"about": "36 atoms at and beneath the first contact, relaxed in r²SCAN. All places are in Cartesian Å, with x and y from the aim, and z from the host's top. The line of flight crosses x = y = 0 at z = -1.67.", "cell": [[11.55, -14.289, 0.0], [6.6, 17.147, 0.0], [0.0, 0.0, 17.3]], "r²SCAN_gap_on_these_k-points_eV": 2.23, "atoms": ["Se 1.56 0.92 0.00", "Se -0.09 -1.94 0.00", "Se -1.74 0.92 0.00", "Se 3.21 -1.94 0.00", "Se -0.09 3.78 0.00", "Se -3.39 -1.94 0.00", "Se 4.86 0.92 0.00", "Se 3.21 3.78 0.00", "Se 1.56 -4.80 0.00", "Se -3.39 3.78 0.00", "Se -1.74 -4.80 0.00", "Se -5.04 0.92 0.00", "W 1.56 -0.99 -1.67", "W -0.09 1.87 -1.67", "W -1.74 -0.99 -1.67", "W 3.21 1.87 -1.67", "W -0.09 -3.84 -1.67", "W -3.39 1.87 -1.67", "W 4.86 -0.99 -1.67", "W 1.56 4.73 -1.67", "W 3.21 -3.84 -1.67", "W -1.74 4.73 -1.67", "W -3.39 -3.84 -1.67", "W -5.04 -0.99 -1.67", "Se 1.56 0.92 -3.33", "Se -0.09 -1.94 -3.33", "Se -1.74 0.92 -3.33", "Se 3.21 -1.94 -3.33", "Se -0.09 3.78 -3.33", "Se -3.39 -1.94 -3.33", "Se 4.86 0.92 -3.33", "Se 3.21 3.78 -3.33", "Se 1.56 -4.80 -3.33", "Se -3.39 3.78 -3.33", "Se -1.74 -4.80 -3.33", "Se -5.04 0.92 -3.33"]}, "run_times": ["r²SCAN relaxation in VASP (93 atoms): 1,131 s on 32 vCPUs (AMD EPYC).", "single points of a free atom or molecule in VASP, in several spin states (r²SCAN) (1 atoms): 32 s on 16 vCPUs (AMD EPYC).", "a leg of a r²SCAN trajectory in VASP, 2 runs (94 atoms): 1,755 to 7,303 s each on 32 vCPUs (AMD EPYC).", "single points in VASP (r²SCAN, r²SCAN+rVV10, PBEsol, RPBE), 2 runs (93 to 94 atoms): 369 to 454 s each on 32 vCPUs (AMD EPYC, Intel Xeon).", "single points of a free atom or molecule in VASP, in several spin states (r²SCAN, r²SCAN+rVV10, PBEsol, RPBE) (1 atoms): 54 s on 16 vCPUs (AMD EPYC).", "r²SCAN single point in VASP, with Bader's charges by critic2 (93 atoms): 375 s on 32 vCPUs (Intel Xeon)."]}